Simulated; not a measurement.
{"formula": "Sc2Ti3Sn4", "space_group": "P2_1/c", "property": "plasma frequency and Fermi velocity", "method": {"name": "r²SCAN", "program": "The DFT code and BoltzTraP2 26.3.1", "known_error": "In our tests on 28 metals, its plasma frequencies missed the measured ones by 13% in the median and were mostly too high, most of all in the magnets Fe and FeSn, at 1.7 and 2.6 times the measured."}, "notes": ["BoltzTraP2 interpolated the bands from 168 irreducible k-points. The sums over the Fermi surface are at 300 K, without spin–orbit coupling. The plasma frequency is Drude's, unscreened. All electrons are taken to have one mean free path λ, which isn't calculated. Correlations that make electrons heavier are left out.", "These are the figures of the magnetic order that is given, and can change much with that order.", "The remaining notes are on the crystal's structure and ground state.", "r²SCAN can give a metal moments that are too large, or that the real one lacks, and can choose the wrong order."], "values": {"plasma_frequency_eV": 1.93, "rms_fermi_velocity_1e5_m_per_s": 2.51, "resistivity_times_mean_free_path_1e-16_ohm_m2": 36.1, "lowest_plasma_frequency_eV": 1.77, "highest_plasma_frequency_eV": 2.03, "resistivity_times_mean_free_path_along_best_axis_1e-16_ohm_m2": 33.3, "resistivity_times_mean_free_path_along_worst_axis_1e-16_ohm_m2": 41.3, "spin_polarisation_of_current_percent": 10}, "structure": {"cell": {"a": 7.47, "b": 7.46, "c": 7.308, "beta": 110.88}, "sites": [["Sc", "4e", 0.3132, 0.1727, 0.4505], ["Ti", "2a", 0, 0, 0], ["Ti", "4e", 0.2478, 0.6696, 0.2574], ["Sn", "4e", 0.0134, 0.1394, 0.6434], ["Sn", "4e", 0.4157, 0.5369, 0.6588]], "relaxed_in": "r²SCAN", "starting_structure": "a guess, made by putting other elements into another crystal's structure, and relaxing or resizing it with learned potentials"}, "ground_state": {"method": "r²SCAN", "program": "dft", "energy_above_hull_meV_per_atom": 0, "magnetic_order": "ferromagnetic"}, "notes_on_the_results": {"notes": ["The plasma frequency is 2.03 eV along b, 1.98 at 8° from [10−1] and 1.77 at 9° from [101], with a root mean square of 1.93.", "The resistivity times λ is 33.3 × 10⁻¹⁶ Ω m² along b, 34.6 at 6° from [10−1] and 41.3 at 7° from [101], with a harmonic mean of 36.1.", "The mean plasma frequency is 1.43 eV for the majority spin and 1.30 eV for the minority spin, which add in squares. In these sums the two spins have 0.28 and 0.20 states per eV and atom, with root-mean-square velocities of 2.45 and 2.58 × 10⁵ m/s. With one relaxation time, the current's spin polarisation is 10%, in favour of the majority spin."]}, "run_times": {"this_property": ["r²SCAN single point with band energies, 3 runs (18 atoms, 264 k-points, spin-polarised): from 84 s (bands at 65 k-points) to 2.4 min (bands at 320 k-points) on 16 vCPUs (AMD EPYC), summing to 5.2 min.", "BoltzTraP2, band interpolation and Boltzmann transport, 2 runs (18 atoms): 3 s (18 bands, 65 irreducible k-points) and 3 s (19 bands, 168 irreducible k-points) on 4 vCPUs (Intel Xeon).", "Together these used 84 vCPU-minutes."]}}